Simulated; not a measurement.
{"property": "how strain changes a point defect's energies", "host": "wurtzite ZnO", "formula": "ZnO", "defect": "Mo on a site of Zn", "symbol": "Mo_Zn", "method": "Plane-wave PAW DFT, in a supercell of 300 sites with one k-point at Γ, Gaussian smearing of 0.01 eV and no symmetry, at 0 K and without vibrations, dispersion or spin–orbit coupling. Each charge starts from its own lowest site, structure and spin, which a search of many sites, rebonded shapes and random moves had found in r²SCAN and HSE06, without strain. HSE06 relaxed the atoms to 0.005 eV/Å without strain, and to 0.01 at each strain of the series. DD-r²SCAN and r²SCAN each moved the atoms again, without strain. Each method has its own lattice and elastic constants, and its cutoff's middle is 510 eV in HSE06, 570 eV in DD-r²SCAN and 570 eV in r²SCAN. DD-r²SCAN is a dielectric-dependent global hybrid on r²SCAN, whose 23.1% of exact exchange is the inverse of r²SCAN's optical permittivity. Each relaxed cell was searched for lower electronic states, with an open shell's net spin held. A strained one starts from the unstrained structure and magnetic order, so another form may come lower under strain. Dipoles come from the stress less the perfect supercell's, averaged over the defect's own symmetry. Charged formation energies have Kumagai and Oba's correction, with r²SCAN's static permittivity and its slope in the strain. Their dipoles take the band edge's own slope, in place of the program's estimated offset.", "known_error": "Against measurements, and as a share of their mean size, HSE06 missed the volumes of 12 dopants in Si, Ge, GaAs and diamond by 20% on average, the pressure shifts of 16 levels in Si, Ge, GaAs and InP by 19%, and the traceless dipoles of 6 defects in Si and diamond by 26%, with every clear sign right. Most of those levels' shifts are largely the band's own. No other host was checked, and so no oxide or nitride.", "definitions": "Strain and stress are positive in tension. The conventional cell's a lies along x and its b in the plane of x and y, and tensors are listed as xx, yy, zz, yz, xz and xy. The elastic dipole is minus the formation energy's slope in the strain, with the atoms' chemical potentials fixed. The relaxation volume is that energy's slope in the pressure, where 1 Å³ is 6.24 meV/GPa. It's the crystal's change of volume at a fixed number of sites. An atom's listed neighbours are only its nearest, and may leave out bonds that are over about a tenth longer. A charged defect's values depend on where its electrons go, and have the Fermi level tied to the valence band's top unless they name the conduction band. Where a strain splits either edge, dipoles and slopes take its mean, while the series takes the highest valence state and the lowest conduction one. Under biaxial strain the crystal is a film on the named plane with a free face, and under uniaxial stress a bar along the named direction with free sides, both by linear elasticity. Slopes are for the printed orientation under each equivalent plane or direction. The series takes at each sign the one that lowers the energy most, as if the defect could turn. Each charge is oriented and turned by itself, so the difference of two charges' printed slopes needn't be a level's. The values hold only for the printed form and its copies under the host's symmetry. Any form on an unlike site or along an unlike bond (basal instead of along c, or the reverse) wasn't strained, though it can lie close in energy and have slopes of the other sign.", "notes": ["By the search it can also take the charge +4, at which it wasn't strained."], "host_crystal": {"space_group": "P6_3mc", "a_b_c_Å": {"HSE06": [3.249, 3.249, 5.221], "DD-r²SCAN": [3.226, 3.226, 5.176], "r²SCAN": [3.236, 3.236, 5.211]}, "volume_per_atom_Å3": {"HSE06": 11.94, "DD-r²SCAN": 11.66, "r²SCAN": 11.81}, "bulk_modulus_GPa": {"HSE06": 145, "DD-r²SCAN": 158, "r²SCAN": 150}, "elastic_constants_in_HSE06_GPa": {"C11": 213, "C12": 121, "C13": 105, "C33": 219, "C44": 43, "C66": 46}, "band_gap_eV": {"HSE06": 2.52, "DD-r²SCAN": 3.41, "r²SCAN": 1.26}, "gap_under_pressure_meV_per_GPa": {"HSE06": 16.1, "DD-r²SCAN": 15.4, "r²SCAN": 10.3}, "dipole_to_add_per_unit_charge_for_the_conduction_band_in_HSE06_eV": [1.6, 1.6, 3.6, 0.0, 0.0, 0.0]}, "states": [{"charge": 3, "net_spin_μB": 1, "structure_in_HSE06": {"point_group_within_0.04_Å": "m", "in_words": "One Mo has 4 O at 1.78 to 1.96 Å and 1 O at 2.17 Å, and lies 0.26 Å from a site of Zn, which in the perfect crystal has 4 neighbours at a mean 1.98 Å. The host's other largest moves are O by 0.82 Å and Zn by 0.46 Å. The largest moments, in μB, are 0.79 on Mo.", "nearest_atoms_Å": ["Mo 0.00 0.00 0.00", "O 0.00 -1.77 -0.14", "O 1.57 0.99 -0.23", "O -1.57 0.99 -0.23", "O 0.00 0.09 1.96", "O 0.00 0.04 -2.17", "Zn 0.00 0.08 -5.43"]}, "Bader_charges_and_volumes_in_HSE06": "Mo +2.57 e and 10.7 Å³; the perfect host's O -1.31 e and 13.4 Å³; the perfect host's Zn +1.31 e and 10.4 Å³", "elastic_dipole_eV": {"HSE06": [18.5, 18.8, 11.8, 0.3, 0.0, 0.0], "DD-r²SCAN": [19.3, 19.7, 11.8, 0.3, 0.0, 0.0], "r²SCAN": [19.3, 19.7, 12.8, 0.3, 0.0, 0.0]}, "relaxation_volume_Å3": {"HSE06": 17.9, "DD-r²SCAN": 17.0, "r²SCAN": 18.3}, "relaxation_volume_with_the_Fermi_level_at_the_conduction_band_Å3": {"HSE06": 25.7, "DD-r²SCAN": 24.4, "r²SCAN": 23.3}, "slopes_of_the_formation_energy": {"meV_per_%_of_biaxial_strain": {"(0 0 1)": {"HSE06": -260, "DD-r²SCAN": -268, "r²SCAN": -259}}, "meV_per_%_of_strain_under_uniaxial_stress": {"[1 0 0]": {"HSE06": -71, "DD-r²SCAN": -70, "r²SCAN": -65}, "[1 1 0], [0 1 0]": {"HSE06": -74, "DD-r²SCAN": -75, "r²SCAN": -70}}}}, {"charge": 2, "net_spin_μB": 2, "structure_in_HSE06": {"point_group_within_0.04_Å": "3m", "in_words": "One Mo has 3 O at 1.91 Å and 2 O at 2.09 to 2.19 Å, and lies 0.31 Å from a site of Zn, which in the perfect crystal has 4 neighbours at a mean 1.98 Å. The host's other largest moves are O by 0.74 Å and Zn by 0.39 Å. The largest moments, in μB, are 1.62 on Mo.", "nearest_atoms_Å": ["Mo 0.00 0.00 0.00", "O 1.65 0.95 -0.22", "O -1.65 0.95 -0.22", "O 0.00 -1.90 -0.22", "O 0.00 0.00 2.09", "O 0.00 0.00 -2.19", "Zn 0.00 0.00 -5.30"]}, "Bader_charges_and_volumes_in_HSE06": "Mo +2.25 e and 12.1 Å³", "elastic_dipole_eV": {"HSE06": [12.7, 12.7, 6.8, 0.0, 0.0, 0.0], "DD-r²SCAN": [13.5, 13.5, 6.5, 0.0, 0.0, 0.0], "r²SCAN": [13.5, 13.5, 7.2, 0.0, 0.0, 0.0]}, "relaxation_volume_Å3": {"HSE06": 11.7, "DD-r²SCAN": 11.2, "r²SCAN": 12.1}, "relaxation_volume_with_the_Fermi_level_at_the_conduction_band_Å3": {"HSE06": 16.9, "DD-r²SCAN": 16.1, "r²SCAN": 15.4}, "slopes_of_the_formation_energy": {"meV_per_%_of_biaxial_strain": {"(0 0 1)": {"HSE06": -190, "DD-r²SCAN": -204, "r²SCAN": -198}}, "meV_per_%_of_strain_under_uniaxial_stress": {"[1 0 0], [1 1 0], [0 1 0]": {"HSE06": -54, "DD-r²SCAN": -56, "r²SCAN": -52}}}}], "levels": [{"transition": "(+3/+2)", "above_the_valence_band_eV": {"HSE06": 1.09, "DD-r²SCAN": 1.24, "r²SCAN": 0.3}, "growth_of_its_distance_from_the_valence_band_meV_per_GPa": {"HSE06": -39, "DD-r²SCAN": -36, "r²SCAN": -39}, "growth_of_its_distance_from_the_conduction_band_meV_per_GPa": {"HSE06": 55, "DD-r²SCAN": 52, "r²SCAN": 49}}], "agreement_of_the_methods": "Each of the defect's volumes and slopes has 3 methods. Of the 11 that aren't close to zero, they agree on every sign, and their range is a median 7% of the largest size. They agree on the order of the charges' volumes.", "series_in_HSE06": {"hydrostatic_pressure": {"volume_change_%": [-1.5, 0.0, 1.5], "pressure_GPa": [2.25, 0.0, -2.1], "band_gap_eV": [2.559, 2.524, 2.489], "charge_+3": {"change_in_formation_energy_meV": [239, 0, -239], "the_same_at_the_conduction_band_meV": [343, 0, -345], "mean_distance_from_Mo_to_its_4_nearest_O_Å": [1.869, 1.872, 1.874]}, "charge_+2": {"change_in_formation_energy_meV": [157, 0, -158], "the_same_at_the_conduction_band_meV": [227, 0, -228], "mean_distance_from_Mo_to_its_4_nearest_O_Å": [1.951, 1.957, 1.963]}, "(+3/+2)_above_the_valence_band_eV": [1.009, 1.09, 1.172]}, "biaxial_strain_on_(0 0 1)": {"strain_%": [-2.0, -1.0, 0.0, 1.0, 2.0], "stress_GPa": [-4.88, -2.39, 0.0, 2.27, 4.43], "volume_change_per_unit_strain": 1.04, "band_gap_eV": [2.508, 2.519, 2.524, 2.523, 2.516], "rise_of_the_valence_top_beyond_its_mean_slope_meV": [2, 1, 0, 1, 3], "charge_+3": {"change_in_formation_energy_meV": [495, 254, 0, -266, -545], "the_same_at_the_conduction_band_meV": [446, 239, 0, -270, -569], "mean_distance_from_Mo_to_its_4_nearest_O_Å": [1.866, 1.869, 1.872, 1.875, 1.877]}, "charge_+2": {"change_in_formation_energy_meV": [375, 189, 0, -190, -380], "the_same_at_the_conduction_band_meV": [343, 178, 0, -192, -396], "mean_distance_from_Mo_to_its_4_nearest_O_Å": [1.952, 1.955, 1.957, 1.96, 1.962]}, "(+3/+2)_above_the_valence_band_eV": [0.97, 1.025, 1.09, 1.167, 1.255]}, "uniaxial_stress_along_[1 0 0]_unless_another_is_named": {"strain_%": [-1.0, 0.0, 1.0], "stress_GPa": [-1.33, 0.0, 1.3], "volume_change_per_unit_strain": 0.29, "band_gap_eV": [2.506, 2.524, 2.507], "rise_of_the_valence_top_beyond_its_mean_slope_meV": [17, 0, 16], "charge_+3": {"direction": ["[1 0 0]", null, "[1 1 0]"], "change_in_formation_energy_meV": [120, 0, -28], "the_same_at_the_conduction_band_meV": [66, 0, -79], "mean_distance_from_Mo_to_its_4_nearest_O_Å": [1.871, 1.872, 1.872]}, "charge_+2": {"change_in_formation_energy_meV": [87, 0, -22], "the_same_at_the_conduction_band_meV": [51, 0, -56], "mean_distance_from_Mo_to_its_4_nearest_O_Å": [1.956, 1.957, 1.958]}, "(+3/+2)_above_the_valence_band_eV": [1.057, 1.09, 1.096]}}, "run_times": ["HSE06 relaxation and search for lower states of the perfect supercell, in the DFT code (300 atoms): 42 s on one H200.", "HSE06 relaxation and search for lower states, in the DFT code, 2 runs (300 atoms): 71 to 101 s each on one H100.", "HSE06 relaxations and searches for lower states under strain of the perfect supercell, in the DFT code, 4 runs (300 atoms): 83 to 149 s each on one H200.", "HSE06 relaxations and searches for lower states under strain, in the DFT code, 2 runs (300 atoms): 339 to 491 s each on one H100.", "DD-r²SCAN relaxation and search for lower states of the perfect supercell, in the DFT code (300 atoms): 66 s on one H200.", "DD-r²SCAN relaxation and search for lower states, in the DFT code, 2 runs (300 atoms): 89 to 122 s each on one H100.", "r²SCAN relaxation and search for lower states of the perfect supercell, in the DFT code (300 atoms): 86 s on 32 vCPUs (AMD EPYC).", "r²SCAN relaxation and search for lower states, in the DFT code, 2 runs (300 atoms): 214 to 307 s each on 32 vCPUs (AMD EPYC)."]}